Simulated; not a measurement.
{"property": "wetting of a surface by a metal: the energies of its first pseudomorphic layers", "metal": "Ta", "substrate": "Pt(100)", "series": ["Whole layers on Pt(100), by the metal", "Whole layers of Ta, by the substrate"], "slab": "The slab was cut from the bulk crystal, and its lowest 2 atoms are held. Its cell has 9 atoms.", "method": "Plane-wave PAW DFT, with a dipole correction, a 17×17 k-mesh and 0.15 eV of Gaussian smearing, from which the energies are extrapolated to none. r²SCAN+rVV10 (cutoff 570 eV) chose the structures. PBEsol (420 eV), rev-vdW-DF2 (420 eV) and RPBE (420 eV) relaxed those again wherever they give a value, with no wider search. Each of these has its own lattice constant. In the DFT code each final energy had a search for lower electronic states with collinear spins, which doesn't try every magnetic order. There is no spin–orbit, zero-point or thermal term, and no vibrations were calculated. The free atom is in each method's lowest state, which needn't be the real atom's.", "search": "Each layer has one atom in the face's smallest cell. It was relaxed from each deep hollow of the best stack so far. Each method then relaxed the best again from a shifted start with no symmetry, while the other places may be saddles. The buried layer began as the first, with its atom and the substrate's top one swapped. The face's smallest cell allows nothing with a longer period, such as a slightly denser or looser layer, a dislocation, a ripple, or an alloy or antiferromagnetic order within a layer, any of which could lie lower. The clean face is unreconstructed too, which favours wetting where the real one reconstructs.", "definitions": "A layer's energy is the best stack's with it less the best without it, for each atom, over the unstrained bulk metal. If the first is negative, a whole layer is lower than large islands on this bare surface, so the metal wets it in equilibrium. If it's positive, this pseudomorphic layer alone doesn't wet.", "known_errors": "This method missed our own mark against measurements. In r²SCAN+rVV10 the first layer's sign gave the observed growth in 29 of 35 pairs, and wrongly said 'wets' in 1 and 'does not wet' in 5, while guessing that metals alone are wetted gets 29. Most of the latter misses are cobalt's. Real growth needn't be in equilibrium, and no nitride or carbide was among those pairs. On twelve of their own faces, metals' layers, which should be zero, were within 0.04 eV of it (about 1% of their cohesive energies). The smallest cell can hold a layer that isn't stable. Growing a stack layer by layer can miss a lower one. ", "doubts": ["Some of these results are doubtful; see the notes after them."], "layers'_energies_over_the_bulk_metal_eV": {"layer 1": {"r²SCAN+rVV10": -0.3, "PBEsol": -0.26, "rev-vdW-DF2": -0.23, "RPBE": -0.12}, "layer 2": {"r²SCAN+rVV10": -0.33, "PBEsol": -0.32, "rev-vdW-DF2": -0.33, "RPBE": -0.31}, "layer 3": {"r²SCAN+rVV10": 0.3, "PBEsol": 0.3, "rev-vdW-DF2": 0.3, "RPBE": 0.29}}, "agreement_on_the_sign": {"layer 1": "all 4 methods agree", "layer 2": "all 4 methods agree", "layer 3": "all 4 methods agree"}, "first_layer's_change_of_the_surface_energy_J_per_m2": {"r²SCAN+rVV10": -0.61, "PBEsol": -0.54, "rev-vdW-DF2": -0.47, "RPBE": -0.25}, "first_layer's_binding_against_free_atoms_eV": {"r²SCAN+rVV10": 8.6, "PBEsol": 9.19, "rev-vdW-DF2": 8.49, "RPBE": 7.6}, "first_layer_buried_under_the_substrate's_top_layer_over_lying_on_it_eV": {"r²SCAN+rVV10": -1.86, "PBEsol": -1.81, "rev-vdW-DF2": -1.83, "RPBE": -1.88}, "free_atom's_unpaired_electrons": {"r²SCAN+rVV10": 3.0, "PBEsol": 3.0, "rev-vdW-DF2": 3.0, "RPBE": 3.0}, "bulk_metal_cohesive_energy_eV": {"r²SCAN+rVV10": 8.3, "PBEsol": 8.93, "rev-vdW-DF2": 8.26, "RPBE": 7.48}, "in_r²SCAN+rVV10": {"surface_cell_ang": [[2.776, 0.0], [0.0, 2.776]], "bulk_metal": "bcc, with a = 3.294 Å", "principal_strains_of_the_layers_percent": {"against its own bcc (100)": [-15.7, -15.7], "against fcc (100) at the same volume per atom": [-5.4, -5.4]}, "clean_slab": {"work_function_eV": 5.81}, "with 1 layer": {"neighbours_beneath_from_the_first_layer_up": ["4 Pt at 2.76 Å, and straight above Pt at a depth of 4.02 Å"], "bader_charges_from_the_first_layer_up_e": [0.64], "Hirshfeld_moments_from_the_first_layer_up_muB": [0.0], "top_layer's_d_band_centre_within_-10_to_8_eV_of_the_Fermi_level_eV": 0.71, "work_function_eV": 5.07, "atoms_ang": ["Pt 0.000 0.000 2.000", "Pt 1.388 1.388 3.963", "Pt 0.000 0.000 5.914", "Pt 1.388 1.388 7.877", "Pt 0.000 0.000 9.842", "Pt 1.388 1.388 11.801", "Pt 0.000 0.000 13.762", "Pt 1.388 1.388 15.733", "Pt 0.000 0.000 17.811", "Ta 1.388 1.388 19.757"]}, "with 2 layers": {"neighbours_beneath_from_the_first_layer_up": ["4 Pt at 2.80 Å, and straight above Pt at a depth of 4.07 Å", "4 Ta at 2.96 Å, and straight above Pt at a depth of 4.22 Å"], "bader_charges_from_the_first_layer_up_e": [0.76, -0.11], "Hirshfeld_moments_from_the_first_layer_up_muB": [0.0, 0.0], "top_layer's_d_band_centre_within_-10_to_8_eV_of_the_Fermi_level_eV": 1.14, "work_function_eV": 5.09, "atoms_ang": ["Pt 0.000 0.000 2.000", "Pt 1.388 1.388 3.963", "Pt 0.000 0.000 5.914", "Pt 1.388 1.388 7.879", "Pt 0.000 0.000 9.846", "Pt 1.389 1.389 11.806", "Pt 0.001 0.001 13.764", "Pt 1.389 1.389 15.736", "Pt 0.001 0.001 17.809", "Ta 1.388 1.388 19.806", "Ta 2.776 2.776 22.026"]}, "with 3 layers": {"neighbours_beneath_from_the_first_layer_up": ["4 Pt at 2.79 Å, and straight above Pt at a depth of 4.06 Å", "4 Ta at 3.06 Å, and straight above Pt at a depth of 4.33 Å", "4 Ta at 3.02 Å, and straight above Ta at a depth of 4.63 Å"], "bader_charges_from_the_first_layer_up_e": [0.63, 0.15, -0.13], "Hirshfeld_moments_from_the_first_layer_up_muB": [0.0, 0.0, 0.0], "top_layer's_d_band_centre_within_-10_to_8_eV_of_the_Fermi_level_eV": 1.08, "work_function_eV": 4.99, "atoms_ang": ["Pt 0.000 0.000 2.000", "Pt 1.388 1.388 3.963", "Pt 0.000 0.000 5.914", "Pt 1.388 1.388 7.879", "Pt -0.001 -0.001 9.846", "Pt 1.387 1.387 11.805", "Pt -0.001 -0.001 13.766", "Pt 1.387 1.387 15.738", "Pt -0.001 -0.001 17.810", "Ta 1.387 1.387 19.799", "Ta 2.775 2.775 22.142", "Ta 4.163 4.163 24.433"]}, "with the buried layer": {"top_atoms_ang": ["Pt 0.001 0.001 13.767", "Pt 1.389 1.389 15.856", "Ta 0.001 0.001 17.799", "Pt 1.389 1.389 19.688"]}}, "notes_on_the_results": {"doubts": ["The program questioned the state or energy of the stack of 2 in r²SCAN+rVV10 (unconfirmed_state) and the stack of 3 in r²SCAN+rVV10 (unconfirmed_state)."]}, "run_times": ["r²SCAN+rVV10 relaxation of a bulk metal in the DFT code, 2 runs (1 atoms): 10 to 18 s each on 8 vCPUs (AMD EPYC).", "r²SCAN+rVV10 relaxation of a clean slab (9 atoms): 249 s on 16 vCPUs (AMD EPYC).", "r²SCAN+rVV10 relaxation of whole layers, with the search for lower states, in the DFT code, 4 runs (10 to 12 atoms): 527 to 1,217 s each on 8 vCPUs (AMD EPYC).", "r²SCAN+rVV10 relaxation of whole layers from a shifted start, with no symmetry, in the DFT code, 8 runs (10 to 12 atoms): 107 to 633 s each on 8 vCPUs (AMD EPYC).", "PBEsol relaxation of a bulk metal in the DFT code, 2 runs (1 atoms): 7 to 8 s each on 8 vCPUs (AMD EPYC).", "PBEsol relaxation of a clean slab (9 atoms): 7 s on 16 vCPUs (AMD EPYC).", "PBEsol relaxation of whole layers, with the search for lower states, in the DFT code, 4 runs (10 to 12 atoms): 77 to 205 s each on 8 vCPUs (AMD EPYC).", "PBEsol relaxation of whole layers from a shifted start, with no symmetry, in the DFT code, 4 runs (10 to 12 atoms): 44 to 103 s each on 8 vCPUs (AMD EPYC).", "rev-vdW-DF2 relaxation of a bulk metal in the DFT code, 2 runs (1 atoms): 9 to 11 s each on 8 vCPUs (AMD EPYC).", "rev-vdW-DF2 relaxation of a clean slab (9 atoms): 7 s on 16 vCPUs (AMD EPYC).", "rev-vdW-DF2 relaxation of whole layers, with the search for lower states, in the DFT code, 4 runs (10 to 12 atoms): 84 to 166 s each on 8 vCPUs (AMD EPYC).", "rev-vdW-DF2 relaxation of whole layers from a shifted start, with no symmetry, in the DFT code, 4 runs (10 to 12 atoms): 39 to 116 s each on 8 vCPUs (AMD EPYC).", "RPBE relaxation of a bulk metal in the DFT code, 2 runs (1 atoms): 8 to 9 s each on 8 vCPUs (AMD EPYC).", "RPBE relaxation of a clean slab (9 atoms): 8 s on 16 vCPUs (AMD EPYC).", "RPBE relaxation of whole layers, with the search for lower states, in the DFT code, 4 runs (10 to 12 atoms): 98 to 210 s each on 8 vCPUs (AMD EPYC).", "RPBE relaxation of whole layers from a shifted start, with no symmetry, in the DFT code, 4 runs (10 to 12 atoms): 50 to 131 s each on 8 vCPUs (AMD EPYC).", "r²SCAN+rVV10 single point of a clean slab, with the search for lower states, in the DFT code (9 atoms): 249 s on 16 vCPUs (AMD EPYC).", "r²SCAN+rVV10 states of a free atom in the DFT code (1 atoms): 64 s on 8 vCPUs (AMD EPYC).", "PBEsol single point of a clean slab, with the search for lower states, in the DFT code (9 atoms): 45 s on 16 vCPUs (AMD EPYC).", "PBEsol states of a free atom in the DFT code (1 atoms): 16 s on 8 vCPUs (AMD EPYC).", "rev-vdW-DF2 single point of a clean slab, with the search for lower states, in the DFT code (9 atoms): 49 s on 16 vCPUs (AMD EPYC).", "rev-vdW-DF2 states of a free atom in the DFT code (1 atoms): 31 s on 8 vCPUs (AMD EPYC).", "RPBE single point of a clean slab, with the search for lower states, in the DFT code (9 atoms): 49 s on 16 vCPUs (AMD EPYC).", "RPBE states of a free atom in the DFT code (1 atoms): 17 s on 8 vCPUs (AMD EPYC)."]}